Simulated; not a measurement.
{"property": "ideal shear strength", "host": "P", "host_structure": "black-phosphorus-type", "load": "shear on (0 1 0) along [1 0 1]", "series": ["Ideal strengths of black-phosphorus-type P", "The ideal strength of black-phosphorus-type crystals in shear on (0 1 0) along [1 0 1]"], "definition": "The crystal's (0 1 0) planes, whose normal is z, are sheared evenly towards [1 0 1], which is x, with its atoms and the other five stresses relaxed. The ideal strength is the first peak of the true stress against the engineering strain, along a path that keeps the cell's periodicity and the symmetry that the load leaves. It is an upper bound for a crystal with no defects, and real ones usually fail far below it.", "method": "r²SCAN+rVV10, rev-vdW-DF2 and optB88-vdW each relaxed the crystal and followed its own path, in VASP 6.6.1 (a patched build), in a cell of 4 atoms with 1,296 k-points and Gaussian smearing of 0.1 eV. All values are from plane waves to 600 eV and the PAW dataset P_h. Stresses were corrected for the basis's Pulay stress. An optimiser of ours relaxed whatever the load's symmetry leaves free, until what was left should change the stress by about 1% or 0.02 GPa, though a point, even the peak, can be some 6% high where the crystal is about to give way. The highest point was then nudged, within that symmetry, and relaxed again more tightly. A fall of under 2% or 0.03 GPa isn't counted as a peak. The peak is the highest calculated point, so its strain can be off by half a step, and its stress can be about 2% low. The runs had no spin, and at the highest stress a start from parallel moments found no lower state. r²SCAN+rVV10's path was tested near its highest stress, and further back if it was unstable there. The test took the phonons by finite displacements (Phonopy), at the 8 wavevectors of a supercell of 32 atoms with 29 k-points, and long waves in every direction from the elastic constants under that stress. It misses instabilities at other wavevectors, and any that has healed by that strain. Wavevectors are in the conventional cell's reciprocal vectors. Gaps are those on the k-mesh. There is no spin–orbit coupling, zero-point motion or temperature.", "known_errors": "On the cases calculated so far, the main method missed its check against published measurements, most of them taken from abstracts or at second hand: a crystal's lowest limit in shear differed from the stress at an indenter's first pop-in by 38% (1.9 GPa) at the median of 22 crystals, and was the higher in 12, and the order was right in 83% of the pairs whose measurements differ by over 30%. In a sample of cases, a finer k-mesh with less smearing moved most peaks by under 1%, but several metals' by up to 7%. Where a curve pauses, the mesh can also decide whether that pause counts as the first peak, and so change the value severalfold. Single points in a second code, our DFT code, on the same structures gave most peak stresses within 2%, and all over 1 GPa within 6%. ", "peak_stress_GPa": {"r2SCAN+rVV10": 0.7, "rev-vdW-DF2": 0.76, "optB88-vdW": 0.57}, "agreement": "The methods span 0.19 GPa, or 28% of their mean size.", "strain_at_the_peak_percent": {"r2SCAN+rVV10": 14.0, "rev-vdW-DF2": 13.2, "optB88-vdW": 14.0}, "how_the_path_ends": {"r2SCAN+rVV10, rev-vdW-DF2 and optB88-vdW": "The stress passes through a smooth peak."}, "earlier_instability": "In r²SCAN+rVV10 no tested phonon or long wave is clearly unstable at a strain of 14.0%, where the stress is 100% of its highest.", "peak_stress_over_modulus_under_this_load_r2SCAN+rVV10": 0.191, "unstrained_crystal": {"space_group": "Cmce (64)", "conventional_cell_to_which_the_indices_refer": {"r2SCAN+rVV10": {"a_ang": 3.3, "b_ang": 10.681, "c_ang": 4.464}, "rev-vdW-DF2": {"a_ang": 3.33, "b_ang": 10.51, "c_ang": 4.356}, "optB88-vdW": {"a_ang": 3.338, "b_ang": 10.724, "c_ang": 4.471}}, "modulus_under_this_load_from_the_elastic_constants_r2SCAN+rVV10_GPa": 3.6, "the_same_from_a_parabola_through_the_path's_first_three_points_r2SCAN+rVV10_GPa": 3.4, "structure_r2SCAN+rVV10": {"cell_ang": [[0.981, 1.327, -5.34], [0.981, 1.327, 5.34], [3.589, -2.654, 0.0]], "atoms_ang": ["P 1.286 1.101 -4.282", "P 3.081 -0.226 -1.058", "P 2.470 0.226 1.058", "P 4.265 -1.101 4.282"]}}, "path_r2SCAN+rVV10": {"columns": ["strain_percent", "stress_GPa", "energy_meV_per_atom", "volume_change_percent", "strain_along_z_percent", "the_P–P_bond_that_stretches_most_ang", "space_between_layers_ang", "gap_eV"], "rows": ["0.0 | 0.0 | 0.0 | 0.0 | 0.0 | 2.249 | 3.223 | 0.01", "1.4 | 0.05 | 0.0 | 0.0 | 0.0 | 2.249 | 3.223 | 0.01", "3.5 | 0.15 | 0.3 | 0.1 | 0.0 | 2.249 | 3.223 | 0.02", "7.0 | 0.36 | 1.4 | 0.5 | 0.2 | 2.249 | 3.233 | 0.1", "10.5 | 0.59 | 3.4 | 1.0 | 0.6 | 2.249 | 3.255 | 0.19", "12.2 | 0.66 | 4.8 | 1.3 | 0.8 | 2.25 | 3.269 | 0.22", "14.0 | 0.7 | 6.2 | 1.7 | 1.1 | 2.25 | 3.286 | 0.24", "15.8 | 0.68 | 7.7 | 2.1 | 1.5 | 2.25 | 3.305 | 0.26", "17.5 | 0.62 | 9.2 | 2.5 | 1.8 | 2.251 | 3.323 | 0.27"]}, "tests_of_stability_r2SCAN+rVV10": {"columns": ["strain_percent", "lowest_phonon", "stiffness_of_the_softest_long_wave_GPa"], "rows": ["14.0 | 2.56 THz at q = (0, 1, 0.5) | 0.7"]}, "path_rev-vdW-DF2_strain_percent_and_stress_GPa": "0.0 0.0; 1.4 0.1; 3.5 0.25; 7.0 0.5; 10.5 0.7; 12.2 0.75; 13.2 0.76; 14.0 0.75; 14.9 0.73; 15.8 0.7; 17.5 0.6", "path_optB88-vdW_strain_percent_and_stress_GPa": "0.0 0.0; 1.4 0.06; 3.5 0.15; 7.0 0.35; 10.5 0.52; 12.2 0.56; 14.0 0.57; 14.9 0.56; 15.8 0.54; 17.5 0.47", "at_the_highest_stress_r2SCAN+rVV10": {"space_group": "P-1 (2)", "stresses_xx_yy_zz_yz_xz_xy_GPa_tension_positive": [0.0, 0.0, 0.0, 0.0, 0.7, 0.0], "bonds_in_the_cell_with_their_lengths_unstrained_and_here_ang": ["4 P–P: 2.21 to 2.21", "2 P–P: 2.25 to 2.25"], "structure": {"cell_ang": [[0.222, 1.483, -5.401], [1.717, 1.177, 5.401], [3.629, -2.66, 0.0]], "atoms_ang": ["P 0.540 1.249 -4.348", "P 3.089 -0.227 -1.058", "P 2.480 0.227 1.058", "P 5.028 -1.249 4.348"]}}, "run_times": ["r²SCAN+rVV10 relaxation of the crystal, in VASP (4 atoms): 580 s on 16 vCPUs (AMD EPYC).", "r²SCAN+rVV10 relaxations along the path, in VASP, 2 runs (4 atoms): 1,369 to 1,546 s each on 16 vCPUs (Intel Xeon).", "r²SCAN+rVV10 single point at the peak, and a trial of moments, in VASP (4 atoms): 624 s on 16 vCPUs (AMD EPYC).", "r²SCAN+rVV10 phonons and stiffness of the unstrained crystal, in VASP (32 atoms): 1,477 s on 32 vCPUs (AMD EPYC).", "r²SCAN+rVV10 phonons and stiffness of the strained crystal, in VASP (32 atoms): 2,101 s on 32 vCPUs (AMD EPYC).", "rev-vdW-DF2 relaxation of the crystal, in VASP (4 atoms): 295 s on 16 vCPUs (AMD EPYC).", "rev-vdW-DF2 relaxations along the path, in VASP, 2 runs (4 atoms): 545 to 1,249 s each on 16 vCPUs (AMD EPYC, Intel Xeon).", "optB88-vdW relaxation of the crystal, in VASP (4 atoms): 227 s on 16 vCPUs (AMD EPYC).", "optB88-vdW relaxations along the path, in VASP, 2 runs (4 atoms): 575 to 1,358 s each on 16 vCPUs (AMD EPYC, Intel Xeon)."]}